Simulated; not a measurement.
{"material": "Pnma Ni₂Si(100) on Fm-3m ScN(100)", "family": "metals on semiconductors and insulators", "design": {"substrate": "ScN", "film": "Ni2Si", "fit": 1}, "method": "One abrupt interface between two stoichiometric slabs in vacuum, at 0 K, with the film strained to the substrate. Indices are on the axes of each space group's standard setting. Each crystal was relaxed beforehand in r²SCAN+rVV10 in VASP. The learned potential PET-MAD ranked its faces and endings, and with D3 chose the arrangement, and but for magnetic metals and some other magnets set the film's thinning and inner displacements and each slab's far face, which DFT holds as they are. r²SCAN+rVV10 in our DFT code (PAW, 480 eV, dipole correction) relaxed up to 6 Å on each side of the interface, and the same atoms of each slab alone, for up to three pairs of endings. The values are those of the pair with the highest work of separation less the cost of its two cuts, which is the potential's less what the bare slabs gain in DFT. Band edges are those of the unstrained bulk crystals in HSE06, plus any spin–orbit shift from r²SCAN in VASP, lined up by the atoms' potentials in each slab's middle, and followed to the interface along any field there.", "check_against_measurements": {"summary": "The barriers were compared with published measurements on 249 pairs, whatever face was measured and with a pair's two barriers related by its measured gap, and were 0.45 eV off for electrons and 0.53 for holes (root mean square), with the largest misses on wide gaps. Their differences between two substrates under one metal beat predicting none, though for electrons only narrowly without the gaps of over 5 eV, but those between two metals on one substrate didn't: they were 0.44 eV off against 0.38, though 70% of those measured at 0.2 eV or more had the right sign. The works were compared with those of 62 pairs, mostly from liquid drops on ceramics or glass and then raised by 28% (the median by which the solid metals' calculated surface energies exceed their liquids' measured surface tensions), and were 0.76 J/m² too high on average, most of all on nitrides, SiC and diamond, and their differences were worse than predicting none (1.04 against 0.54 J/m²). The dipole is unchecked. Where two metals' barriers were calculated to differ by 0.65 eV or more, the measured difference was typically a third of that, so a ranking of metals is the calculation's, and may not hold in real contacts. The 25 electron barriers that were calculated at 0.6 eV or less, with 1.5 eV or more for holes, were 0.5 eV too low on average. About a fifth of the library was added after this comparison: most of its magnets, ordered alloys and semimetals, every crystal of over 24 atoms, and those with Pr, Nd or a noble gas. Eleven electron barriers with those metals, seven of them Cr's, were then 0.77 eV off, or 0.43 without Cr on BN, which was 2.2 eV too low. Three more were stopped unfinished.", "properties": {"electron barrier": {"bar": "missed, with an error in a change of substrate of 0.63 eV, against a bar of 0.40 and 1.31 for predicting no change", "least_change_taken_as_resolved": "0.65 eV"}, "hole barrier": {"bar": "missed, with an error in a change of substrate of 0.80 eV, against a bar of 0.40 and 1.71 for predicting no change", "least_change_taken_as_resolved": "0.8 eV"}}, "failed": {"a barrier's change between two metals on one substrate": "an error of 0.44 eV, against a bar of 0.40 and 0.38 for predicting no change", "work of separation": "an error in a change of 1.04 J/m², against a bar of 0.45 and 0.54 for predicting no change"}}, "known_limit": "Against measurements of liquid metals on crystals with a gap, this method's works of separation did worse than predicting no change. They are those of ideal, clean faces, and can be many times the measured ones, above all on diamond, SiC and nitrides. Our DFT code often warns that a k-mesh, which is shifted off Γ, lacks the crystal's symmetry. For 107 bulk crystals with that warning, the HSE06 gaps were within 0.1 eV of VASP's. Its effect on the slabs is untested.", "warnings": ["Nothing tests how far the two crystals would react in time, or whether this interface could be grown. Other faces, endings or oxygen contents can give very different values."], "caution": "Some of these results are doubtful; see the notes after them.", "substrate": {"formula": "ScN", "space_group": "Fm-3m", "lattice_lengths_A": [4.503, 4.503, 4.503], "face": "(100)", "cells_in_the_ending": 1, "outer_planes_before_relaxing": "ScN, ScN at 2.3 Å", "on_the_relaxed_bare_face": "each element's outermost atom lies at a depth of 0.0 Å for N and 0.0 Å for Sc", "hse06_gap_eV": 0.92, "r2scan_rvv10_gap_without_spin_orbit_coupling_eV": 0.32, "spin_orbit_coupling_included": false, "bare_ionisation_energy_eV": 4.23, "bare_electron_affinity_eV": 3.3}, "film": {"formula": "Ni2Si", "space_group": "Pnma", "lattice_lengths_A": [4.913, 3.698, 6.996], "face": "(100)", "cells_in_the_ending": 1, "outer_planes_before_relaxing": "Ni, Ni at 0.4 Å, NiSi at 1.1 Å, NiSi at 1.7 Å", "on_the_relaxed_bare_face": "each element's outermost atom lies at a depth of 0.0 Å for Ni and 0.8 Å for Si", "note": "The lattice lengths are the unstrained crystal's, and the bare levels the strained film's.", "bare_work_function_eV": 4.61}, "fit": "2 cells of Ni₂Si(100) on 5 of ScN(100), with [010] along [01-3], in 50.7 Å² and 160 atoms; the film is strained by +1.8% and −3.7% in the plane and +1.7% along its normal", "values": {"electron_barrier_eV": 0.15, "hole_barrier_eV": 0.77, "work_of_separation_J_per_m2": 2.7, "shortest_distance_across_A": 1.89, "interface_dipole_eV": 1.16}, "standard_errors": {"electron_barrier_eV": 0.2, "hole_barrier_eV": 0.2, "interface_dipole_eV": 0.2}, "definitions": {"electron_barrier_eV": "The substrate's conduction edge less the Fermi level.", "hole_barrier_eV": "The Fermi level less the substrate's valence edge.", "work_of_separation_J_per_m2": "The energy to part the interface into two relaxed slabs, with the film still strained.", "shortest_distance_across_A": "The shortest distance between an atom of the substrate and one of the film.", "interface_dipole_eV": "How far joining raises the film's levels against the substrate's, from where a common vacuum level puts them.", "standard_errors": "Rough allowances for tied endings, a field in a slab, charge in r²SCAN's bands or a semimetal's gap on the k-mesh. They aren't statistical, and leave out the method's own error."}, "search": ["the learned potential PET-MAD, with D3's dispersion, relaxed 48 placings of 3 pairs of endings, and has a work of separation of 2.94 J/m² for this one", "ScN ends, before relaxing and in one cell of its face, in ScN, ScN at 2.3 Å", "Ni₂Si ends, before relaxing and in one cell of its face, in Ni, Ni at 0.4 Å, NiSi at 1.1 Å, NiSi at 1.7 Å"], "other_endings": ["in the same DFT with Ni₂Si ending in NiSi, NiSi at 0.7 Å, Ni at 1.4 Å, Ni at 1.8 Å, which ranks 0.50 J/m² behind: electron barrier −0.09 eV, hole barrier 1.01 eV, dipole +1.57 eV and work of separation 2.20 J/m², with a bare work function of 4.78 eV for Ni₂Si and Si–N nearest across (its joined cell's furthest atom, of Ni, moved 0.94 Å; less sure, for charge in r²SCAN's own bands and a negative barrier)", "in the same DFT with Ni₂Si ending in Ni, NiSi at 0.7 Å, NiSi at 1.3 Å, Ni at 2.0 Å, which ranks 0.73 J/m² behind: electron barrier 0.33 eV, hole barrier 0.60 eV, dipole +1.26 eV and work of separation 1.85 J/m², with a bare work function of 4.89 eV for Ni₂Si and Ni–N nearest across (its joined cell's furthest atom, of Ni, moved 0.52 Å)"], "bonding": "shortest distance across 1.89 Å (Ni–N, the film's atom first); contacts within 1.17 times their covalent radii and 0.7 Å of both atoms' shortest: Ni–N 9.9 per nm² at 1.89–2.08 Å, Ni–Sc 3.9 per nm² at 2.63–2.99 Å, Si–Sc 7.9 per nm² at 2.96–3.21 Å", "structure": {"cell_A": [[3.184, 6.369, 0.0], [-6.369, 3.184, 0.0], [0.0, 0.0, 48.0]], "symbols": "Sc N Sc N Sc N Sc N Sc N Sc N Sc N Sc N Sc N Sc N Sc N Sc N Sc N Sc N Sc N Sc N Sc N Sc N Sc N Sc N Sc N Sc N Sc N Sc N Sc N Sc N Sc N Sc N Sc N Sc N Sc N Sc N Sc N Sc N Sc N Sc N Sc N Sc N Sc N Sc N Sc N Sc N Sc N Sc N Sc N Sc N Sc N Sc N Sc N Sc N Ni Si Si Ni Ni Ni Ni Si Si Ni Ni Ni Ni Si Si Ni Ni Ni Ni Si Si Ni Ni Ni Ni Si Si Ni Ni Ni Ni Si Si Ni Ni Ni Ni Si Si Ni Ni Ni Ni Si Si Ni Ni Ni Ni Si Si Ni Ni Ni Ni Si Si Ni Ni Ni", "substrate_atoms": 100, "positions_from_the_learned_potential_A": [[-1.59, 4.78, 7.44], [-3.18, 3.18, 7.42], [-3.18, 3.18, 9.62], [-1.59, 4.78, 9.6], [-1.59, 4.78, 11.84], [-3.18, 3.18, 11.84], [-3.18, 3.18, 14.09], [-1.59, 4.78, 14.09], [-1.59, 4.78, 16.34], [-3.18, 3.18, 16.34], [-3.18, 3.18, 18.59], [-1.59, 4.78, 18.59], [-1.59, 4.78, 20.84], [-3.18, 3.18, 20.84], [-3.18, 3.19, 23.06], [-1.6, 4.78, 23.07], [-1.6, 4.78, 25.29], [-3.18, 3.19, 25.29], [-3.18, 3.2, 27.49], [-1.64, 4.8, 27.53], [-1.59, 7.96, 7.44], [-3.18, 6.37, 7.42], [-3.18, 6.37, 9.62], [-1.59, 7.96, 9.6], [-1.59, 7.96, 11.84], [-3.18, 6.37, 11.84], [-3.18, 6.37, 14.09], [-1.59, 7.96, 14.09], [-1.59, 7.96, 16.34], [-3.18, 6.37, 16.34], [-3.18, 6.37, 18.59], [-1.59, 7.96, 18.59], [-1.59, 7.96, 20.84], [-3.18, 6.37, 20.84], [-3.18, 6.37, 23.06], [-1.59, 7.96, 23.06], [-1.57, 7.95, 25.28], [-3.18, 6.37, 25.3], [-3.2, 6.38, 27.49], [-1.52, 7.97, 27.5], [-4.78, 4.78, 7.44], [-3.18, 9.55, 7.42], [-6.37, 3.18, 9.62], [-4.78, 4.78, 9.6], [-4.78, 4.78, 11.84], [0.0, 0.0, 11.84], [-6.37, 3.18, 14.09], [-4.78, 4.78, 14.09], [-4.78, 4.78, 16.34], [-6.37, 3.18, 16.34], [-6.37, 3.18, 18.59], [-4.78, 4.78, 18.59], [-4.78, 4.78, 20.84], [-6.37, 3.18, 20.84], [-3.18, 9.55, 23.06], [-4.77, 4.78, 23.05], [-4.78, 4.79, 25.27], [-3.18, 9.54, 25.25], [-3.15, 9.52, 27.38], [-4.81, 4.78, 27.4], [1.59, 4.78, 7.44], [0.0, 3.18, 7.42], [0.0, 3.18, 9.62], [1.59, 4.78, 9.6], [1.59, 4.78, 11.84], [0.0, 3.18, 11.84], [0.0, 3.18, 14.09], [1.59, 4.78, 14.09], [1.59, 4.78, 16.34], [0.0, 3.18, 16.34], [0.0, 3.18, 18.59], [1.59, 4.78, 18.59], [1.59, 4.78, 20.84], [0.0, 3.18, 20.84], [-0.0, 3.18, 23.06], [1.59, 4.77, 23.05], [1.58, 4.77, 25.27], [-0.02, 3.19, 25.3], [-0.04, 3.2, 27.5], [1.6, 4.77, 27.4], [-1.59, 1.59, 7.44], [0.0, 6.37, 7.42], [0.0, 6.37, 9.62], [-1.59, 1.59, 9.6], [-1.59, 1.59, 11.84], [0.0, 6.37, 11.84], [0.0, 6.37, 14.09], [-1.59, 1.59, 14.09], [-1.59, 1.59, 16.34], [0.0, 6.37, 16.34], [0.0, 6.37, 18.59], [-1.59, 1.59, 18.59], [-1.59, 1.59, 20.84], [0.0, 6.37, 20.84], [0.0, 6.37, 23.06], [-1.59, 1.59, 23.06], [-1.59, 1.59, 25.29], [-0.01, 6.36, 25.28], [-0.0, 6.37, 27.48], [-1.57, 1.56, 27.45], [-3.82, 3.78, 40.58], [-1.78, 2.76, 40.56], [-2.54, 9.11, 40.16], [1.77, 6.96, 40.0], [-0.38, 8.03, 39.42], [0.72, 1.51, 38.98], [-1.47, 2.61, 38.26], [-3.56, 3.65, 38.24], [2.03, 6.82, 37.72], [-2.27, 8.98, 37.58], [-0.07, 7.88, 36.92], [0.26, 1.74, 36.47], [-3.87, 3.8, 35.92], [-1.81, 2.77, 35.69], [-2.6, 9.14, 35.3], [1.71, 6.98, 35.08], [-0.53, 8.12, 34.47], [-5.61, 4.68, 34.01], [-1.49, 2.62, 33.43], [-3.54, 3.64, 33.21], [2.01, 6.84, 32.88], [-2.28, 8.98, 32.62], [0.05, 7.85, 31.89], [0.15, 1.63, 31.52], [-3.92, 3.83, 31.0], [-2.0, 2.92, 30.46], [-2.8, 9.19, 30.29], [-1.45, 1.12, 29.39], [-0.88, 8.11, 29.48], [-5.27, 4.73, 29.22], [-2.23, 6.97, 40.58], [-0.19, 5.95, 40.56], [-4.14, 5.93, 40.16], [0.17, 3.78, 40.0], [-1.97, 4.85, 39.42], [2.31, 4.7, 38.98], [0.12, 5.79, 38.26], [-1.96, 6.83, 38.24], [0.44, 3.64, 37.72], [-3.86, 5.79, 37.58], [-1.66, 4.69, 36.92], [1.86, 4.92, 36.47], [-2.28, 6.99, 35.92], [-0.22, 5.96, 35.69], [-4.2, 5.96, 35.3], [0.11, 3.8, 35.08], [-2.13, 4.91, 34.49], [2.32, 4.68, 34.03], [0.09, 5.8, 33.42], [-1.97, 6.84, 33.31], [0.4, 3.63, 32.77], [-3.88, 5.8, 32.65], [-1.65, 4.7, 31.99], [1.84, 4.99, 31.62], [-2.22, 7.0, 31.08], [-0.04, 6.05, 30.43], [-4.07, 6.11, 30.37], [0.07, 3.73, 30.42], [-1.91, 5.03, 29.5], [1.77, 4.95, 29.27]], "relaxed_positions_A": [[-1.59, 4.78, 7.44], [-3.18, 3.18, 7.42], [-3.18, 3.18, 9.62], [-1.59, 4.78, 9.6], [-1.59, 4.78, 11.84], [-3.18, 3.18, 11.84], [-3.18, 3.18, 14.09], [-1.59, 4.78, 14.09], [-1.59, 4.78, 16.34], [-3.18, 3.18, 16.34], [-3.18, 3.18, 18.59], [-1.59, 4.78, 18.59], [-1.59, 4.78, 20.84], [-3.18, 3.18, 20.84], [-3.18, 3.19, 23.08], [-1.59, 4.78, 23.08], [-1.6, 4.78, 25.32], [-3.17, 3.19, 25.32], [-3.18, 3.21, 27.54], [-1.65, 4.81, 27.59], [-1.59, 7.96, 7.44], [-3.18, 6.37, 7.42], [-3.18, 6.37, 9.62], [-1.59, 7.96, 9.6], [-1.59, 7.96, 11.84], [-3.18, 6.37, 11.84], [-3.18, 6.37, 14.09], [-1.59, 7.96, 14.09], [-1.59, 7.96, 16.34], [-3.18, 6.37, 16.34], [-3.18, 6.37, 18.59], [-1.59, 7.96, 18.59], [-1.59, 7.96, 20.84], [-3.18, 6.37, 20.84], [-3.18, 6.37, 23.07], [-1.58, 7.96, 23.08], [-1.57, 7.95, 25.31], [-3.18, 6.37, 25.33], [-3.2, 6.38, 27.54], [-1.5, 7.98, 27.54], [-4.78, 4.78, 7.44], [-3.18, 9.55, 7.42], [-6.37, 3.18, 9.62], [-4.78, 4.78, 9.6], [-4.78, 4.78, 11.84], [0.0, 0.0, 11.84], [-6.37, 3.18, 14.09], [-4.78, 4.78, 14.09], [-4.78, 4.78, 16.34], [-6.37, 3.18, 16.34], [-6.37, 3.18, 18.59], [-4.78, 4.78, 18.59], [-4.78, 4.78, 20.84], [-6.37, 3.18, 20.84], [-3.18, 9.55, 23.07], [-4.78, 4.78, 23.07], [-4.77, 4.79, 25.3], [-3.17, 9.54, 25.28], [-3.15, 9.52, 27.42], [-4.82, 4.79, 27.44], [1.59, 4.78, 7.44], [0.0, 3.18, 7.42], [0.0, 3.18, 9.62], [1.59, 4.78, 9.6], [1.59, 4.78, 11.84], [0.0, 3.18, 11.84], [0.0, 3.18, 14.09], [1.59, 4.78, 14.09], [1.59, 4.78, 16.34], [0.0, 3.18, 16.34], [0.0, 3.18, 18.59], [1.59, 4.78, 18.59], [1.59, 4.78, 20.84], [0.0, 3.18, 20.84], [-0.0, 3.19, 23.08], [1.59, 4.78, 23.07], [1.58, 4.77, 25.3], [-0.02, 3.2, 25.32], [-0.04, 3.2, 27.56], [1.62, 4.78, 27.45], [-1.59, 1.59, 7.44], [0.0, 6.37, 7.42], [0.0, 6.37, 9.62], [-1.59, 1.59, 9.6], [-1.59, 1.59, 11.84], [0.0, 6.37, 11.84], [0.0, 6.37, 14.09], [-1.59, 1.59, 14.09], [-1.59, 1.59, 16.34], [0.0, 6.37, 16.34], [0.0, 6.37, 18.59], [-1.59, 1.59, 18.59], [-1.59, 1.59, 20.84], [0.0, 6.37, 20.84], [0.0, 6.37, 23.07], [-1.59, 1.59, 23.08], [-1.59, 1.6, 25.31], [-0.0, 6.37, 25.32], [0.01, 6.37, 27.52], [-1.57, 1.56, 27.5], [-3.85, 3.78, 40.73], [-1.81, 2.76, 40.7], [-2.57, 9.11, 40.3], [1.74, 6.96, 40.14], [-0.41, 8.03, 39.56], [0.69, 1.51, 39.12], [-1.5, 2.61, 38.4], [-3.58, 3.65, 38.38], [2.01, 6.83, 37.86], [-2.3, 8.98, 37.72], [-0.1, 7.88, 37.06], [0.24, 1.74, 36.61], [-3.9, 3.8, 36.06], [-1.84, 2.78, 35.83], [-2.63, 9.15, 35.44], [1.68, 6.99, 35.22], [-0.59, 8.15, 34.57], [-5.59, 4.66, 34.11], [-1.5, 2.61, 33.58], [-3.52, 3.62, 33.24], [2.01, 6.82, 33.02], [-2.29, 8.97, 32.69], [0.07, 7.8, 31.98], [0.08, 1.62, 31.6], [-3.94, 3.83, 31.05], [-2.01, 2.92, 30.52], [-2.81, 9.19, 30.35], [-1.43, 1.13, 29.44], [-0.89, 8.1, 29.53], [-5.27, 4.73, 29.27], [-2.26, 6.97, 40.73], [-0.22, 5.95, 40.7], [-4.16, 5.93, 40.3], [0.15, 3.78, 40.14], [-2.0, 4.85, 39.56], [2.28, 4.7, 39.12], [0.09, 5.79, 38.4], [-1.99, 6.84, 38.38], [0.41, 3.64, 37.86], [-3.89, 5.79, 37.72], [-1.69, 4.69, 37.06], [1.83, 4.92, 36.61], [-2.31, 6.99, 36.06], [-0.24, 5.96, 35.83], [-4.22, 5.96, 35.44], [0.09, 3.8, 35.22], [-2.2, 4.93, 34.59], [2.36, 4.65, 34.14], [0.09, 5.78, 33.58], [-1.94, 6.81, 33.32], [0.39, 3.62, 32.87], [-3.89, 5.8, 32.71], [-1.62, 4.69, 32.08], [1.8, 5.01, 31.71], [-2.24, 7.01, 31.13], [-0.06, 6.04, 30.46], [-4.07, 6.1, 30.42], [0.07, 3.72, 30.5], [-1.93, 5.02, 29.56], [1.78, 4.94, 29.33]], "largest_force_eV_per_A": 0.015}, "notes_on_the_results": {"warnings": ["The Fermi level has reached r²SCAN's own conduction band, whose carriers hold it back, so the barriers are less sure. The edges are read just behind the relaxed atoms."]}, "run_times": ["structure search with the learned potential PET-MAD and D3 (160 atoms): 268 s on 16 vCPUs (Intel Xeon).", "r²SCAN+rVV10 potentials and edges of a bulk crystal in our DFT code (2 atoms): 3 s on 16 vCPUs (AMD EPYC).", "HSE06 band edges of a bulk crystal in our DFT code (2 atoms): 4 s on 16 vCPUs (AMD EPYC).", "r²SCAN+rVV10 relaxation of a slab in our DFT code, 7 runs (60 to 160 atoms): 48 to 317 s each on 16 vCPUs (AMD EPYC, Intel Xeon).", "r²SCAN+rVV10 single point of a slab in our DFT code, 3 runs (160 atoms): 251 to 322 s each on 60 vCPUs (AMD EPYC, Intel Xeon).", "r²SCAN+rVV10 single point of a slab in our DFT code, 4 runs (60 to 100 atoms): 115 to 186 s each on 16 vCPUs (AMD EPYC)."]}